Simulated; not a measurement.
{"title": "Diffusion of Mg through Ta₄N₅, as an interstitial", "series": ["Guests in Ta₄N₅, between the sites", "Mg in conducting nitrides, between the sites"], "method": "Plane-wave PAW DFT in our DFT code, in a neutral periodic cell of the ideal crystal, of fixed size, at 0 K, with no zero-point energy or spin–orbit coupling. The learned potentials PET-MAD-S 1.6 and PET-OMat-S 1.0 proposed starting structures, and give none of the values. r²SCAN relaxed them with quicker settings: a 2×2×2 k-mesh, a smearing of 0.2 eV, coarser grids, larger cores for a host's late metals, and plane waves that fade out around 390 eV. r²SCAN's energies are single points at those structures, on a 5×5×5 mesh (interpolated from a coarser one) with that cutoff at 510 eV and a search for lower electronic and magnetic states, and are extrapolated from a smearing of 0.1 eV to none. PBEsol, RPBE and optB86b-vdW gave single points on the coarse mesh, with spin only where r²SCAN has moments and with those structures stretched to each one's own lattice, and take r²SCAN's correction for the mesh. Tantalum has 13 valence electrons.", "search": "As the barrier was high, each potential led a search of its own. In the one that is kept, the potential found 38 forms and tried 146 paths between them. Over both, r²SCAN made 40 relaxations, screened the saddles that could matter by single points, and made 24 climbing-image elastic bands, from bent starts. No saddle's vibrations were calculated. The search lets the guest push out a host atom that stays near, but adds no other defect to the ideal crystal. This is diffusion through the perfect lattice, while in a real film grain boundaries are often much faster.", "definitions": "The migration barrier is the highest saddle of the lowest path found on which the guest can travel without end, over the defect's lowest form. The highest saddle over the guest's own element is the solution energy plus the barrier. The guest comes from hexagonal close-packed Mg. A relaxation volume is by how much the defect would swell the crystal at a fixed shape (which the bulk modulus also assumes), and directions are on the conventional cell's three axes.", "known_errors": "Interstitials' barriers in compounds haven't been checked against measurements. In tests, a final mesh 1.6 times as dense moved 9 barriers by 0.01 eV on average (0.4% of their size, and 0.03 eV at most), and 21 vacancies' formation energies by 0.03 eV on average (1.4% of their size, and 0.13 eV at most). Cells of twice the size moved 14 barriers by 0.09 eV on average (3.0% of their size, and 0.39 eV at most), and 12 vacancies' formation energies by 0.07 eV on average (2.3% of their size, and 0.29 eV at most). VASP in our DFT code's place moved 7 barriers by 0.01 eV on average (0.3% of their size, and 0.02 eV at most), and 4 vacancies' formation energies by 0.01 eV on average (0.3% of their size, and 0.02 eV at most). The search can miss a lower path or form. Of 53 routes that a test searched again, twice as hard and with other potentials, 4 ended with a saddle or a resting form over 0.1 eV lower, and 2 with one that much higher, by up to 23% of the barrier. ", "host": {"name": "Ta₄N₅", "structure": "rock salt with ordered vacancies on a fifth of the metal sites", "space_group": "I4/m (87)", "r²SCAN lattice constants, Å": [6.864, 6.864, 4.267], "r²SCAN bulk modulus, GPa": 311, "supercell": "135 sites, at least 12.6 Å from their images", "formation energy, eV per atom": {"r²SCAN": -1.26, "PBEsol": -1.26, "RPBE": -0.89, "optB86b-vdW": -1.26}, "r²SCAN mean Bader charges, e": {"Ta": 2.19, "N": -1.75}, "r²SCAN chemical potentials, in eV from the pure elements'": {"Ta-rich": {"Ta": 0.0, "N": -2.27}, "N-rich (where Ta vacancies cost nothing)": {"Ta": -1.96, "N": -0.7}}}, "values": {"migration barrier, eV": {"r²SCAN": 4.48, "PBEsol": 4.94, "RPBE": 4.38, "optB86b-vdW": 4.69}, "solution energy, eV": {"r²SCAN": -0.39, "PBEsol": -0.45, "RPBE": 0.03, "optB86b-vdW": -0.51}, "highest saddle over the guest's own element, eV": {"r²SCAN": 4.08, "PBEsol": 4.49, "RPBE": 4.4, "optB86b-vdW": 4.18}, "directions": "That barrier is for travel along [0 0 1] or any equivalent.", "migration barrier in all three dimensions (an upper bound), eV": {"r²SCAN": 5.05, "PBEsol": 5.57, "RPBE": 4.88, "optB86b-vdW": 5.32}, "agreement": "r²SCAN, PBEsol, RPBE and optB86b-vdW put the migration barrier from 4.38 to 4.94 eV, a spread of 13% of r²SCAN's value."}, "rates": {"about": "Each is log₁₀ of a rate in s⁻¹, as ν exp(−E/kT) with that functional's energy. ν is 3.3 THz, the frequency in a sine-shaped well of the limiting hop's r²SCAN height, length and mass. That leaves out the entropy and the number of equivalent hops, which can add two or more decades, and an error of 0.1 eV is 0.75 decades at 400 °C.", "one interstitial's passages over the highest saddle": {"100 °C": {"r²SCAN": -48.0, "PBEsol": -54.2, "RPBE": -46.6, "optB86b-vdW": -50.8}, "400 °C": {"r²SCAN": -21.0, "PBEsol": -24.5, "RPBE": -20.2, "optB86b-vdW": -22.6}, "800 °C": {"r²SCAN": -8.5, "PBEsol": -10.7, "RPBE": -8.0, "optB86b-vdW": -9.5}}}, "the lowest form, in r²SCAN": {"form": "The guest lies off the sites, 2.13 Å from the nearest.", "guest's nearest atoms' distances, Å": {"N": [2.13, 2.13, 2.14, 2.14, 2.15, 2.15]}, "guest's Bader charge, e": 1.72, "guest's Bader volume, Å³": 4.2, "guest's moment, μB": 0.0, "relaxation volume, Å³": 4.8, "atoms around the guest (x y z from it, Å)": "N 0.00 0.00 -2.13; N 0.00 0.00 2.13; N -0.62 -2.05 0.00; N -2.05 0.62 0.00; N 2.05 -0.62 0.00; N 0.62 2.05 0.00; Ta 1.97 -0.76 2.21; Ta -0.76 -1.97 -2.21; Ta -1.97 0.76 -2.21; Ta 0.76 1.97 -2.21; Ta 0.76 1.97 2.21; Ta -0.76 -1.97 2.21; Ta -1.97 0.76 2.21; Ta 1.97 -0.76 -2.22; Ta -2.77 -1.53 0.00; Ta 2.77 1.53 0.00; Ta -1.53 2.77 0.00; Ta 1.53 -2.77 0.00"}, "the highest saddle, in r²SCAN": {"on a hop in which": "an atom of Ta moves 2.77 Å", "guest's nearest atoms' distances, Å": {"N": [2.07, 2.12, 2.15, 2.15, 2.19, 2.19]}, "guest's Bader charge, e": 1.72, "guest's Bader volume, Å³": 4.3, "guest's moment, μB": 0.0, "relaxation volume, Å³": 11.6, "atoms around the guest (x y z from it, Å)": "N 0.07 0.21 -2.05; N -0.59 -2.03 0.14; N 2.08 -0.55 0.10; N -2.03 0.72 0.10; N 0.05 0.05 2.18; N 0.63 2.10 0.11; Ta 2.00 -0.80 -2.05; Ta -2.67 -1.42 0.21; Ta -2.00 0.88 -2.12; Ta -0.71 -1.90 2.28; Ta -1.92 0.81 2.28; Ta 1.50 -2.70 0.00; Ta 0.91 2.21 -2.02; Ta 2.03 -0.70 2.28; Ta 0.81 2.05 2.26; Ta 2.79 1.61 0.06; Ta -1.51 2.87 0.12"}, "path": {"about": "Energies here are r²SCAN's with the quicker settings, over form A, which is the lowest with the final ones. These hops can be repeated without end, and each round advances the guest by 2.13 Å along [0 0 1] on average.", "forms": {"A": {"energy, eV": 0.0, "form": "The guest lies off the sites, 2.13 Å from the nearest."}, "B": {"energy, eV": 0.65, "form": "The guest is on a site of Ta, 0.12 Å from its centre. An atom of Ta (3.2 Å from the guest) lies off the sites, 2.17 Å from an atom of N."}, "C": {"energy, eV": 1.46, "form": "The guest lies off the sites, 2.13 Å from the nearest. Empty or shared site: Ta (3.0 Å from the guest). An atom of Ta (5.1 Å from the guest) lies off the sites, 2.07 Å from an atom of N."}, "D": {"energy, eV": 3.63, "form": "The guest lies off the sites, 2.12 Å from the nearest. Empty or shared sites: Ta (3.1 Å from the guest), Ta (4.4 Å from the guest). An atom of Ta (3.7 Å from the guest) lies off the sites, 1.92 Å from an atom of N. An atom of Ta (5.3 Å from the guest) lies off the sites, 2.12 Å from an atom of N."}, "E": {"energy, eV": 2.1, "form": "The guest lies off the sites, 2.13 Å from the nearest. Empty or shared sites: Ta (3.1 Å from the guest), Ta (4.5 Å from the guest). An atom of Ta (5.1 Å from the guest) lies off the sites, 2.01 Å from an atom of N. An atom of Ta (5.1 Å from the guest) lies off the sites, 2.01 Å from an atom of N."}, "F": {"energy, eV": 1.23, "form": "The guest lies off the sites, 2.05 Å from the nearest. Empty or shared site: Ta (2.8 Å from the guest). An atom of Ta (4.2 Å from the guest) lies off the sites, 2.08 Å from an atom of N."}, "G": {"energy, eV": 1.72, "form": "The guest lies off the sites, 2.06 Å from the nearest. Empty or shared sites: Ta (2.9 Å from the guest), Ta (5.2 Å from the guest). An atom of Ta (4.2 Å from the guest) lies off the sites, 1.98 Å from an atom of N. An atom of Ta (5.0 Å from the guest) lies off the sites, 2.03 Å from an atom of N."}, "H": {"energy, eV": 1.77, "form": "The guest is on a site of Ta, 0.07 Å from its centre. Empty or shared site: Ta (3.0 Å from the guest). An atom of Ta (3.0 Å from the guest) lies off the sites, 2.05 Å from an atom of N. An atom of Ta (3.0 Å from the guest) lies off the sites, 2.12 Å from an atom of N."}}, "hops": [{"from": "B", "to": "C", "in which": "the guest moves 2.95 Å", "top, eV": 3.68}, {"from": "C", "to": "D", "in which": "an atom of Ta moves 1.62 Å", "top, eV": 3.96}, {"from": "D", "to": "E", "in which": "an atom of Ta moves 1.69 Å", "top, eV": 4.28}, {"from": "E", "to": "D", "in which": "an atom of Ta moves 1.69 Å", "top, eV": 4.28}, {"from": "D", "to": "C", "in which": "an atom of Ta moves 1.62 Å", "top, eV": 3.96}, {"from": "C", "to": "B", "in which": "the guest moves 2.95 Å", "top, eV": 3.68}, {"from": "B", "to": "F", "in which": "the guest moves 2.89 Å", "top, eV": 3.21}, {"from": "F", "to": "G", "in which": "an atom of Ta moves 2.77 Å", "top, eV": 4.33}, {"from": "G", "to": "H", "in which": "the guest moves 2.91 Å", "top, eV": 4.3}, {"from": "H", "to": "H", "in which": "the guest moves 3.01 Å", "top, eV": 4.2}, {"from": "H", "to": "G", "in which": "the guest moves 2.91 Å", "top, eV": 4.3}, {"from": "G", "to": "F", "in which": "an atom of Ta moves 2.77 Å", "top, eV": 4.33}, {"from": "F", "to": "B", "in which": "the guest moves 2.89 Å", "top, eV": 3.21}]}, "run_times": ["r²SCAN relaxation of the perfect supercell, in our DFT code (135 atoms): 188 s on 16 vCPUs (AMD EPYC).", "r²SCAN single points at the full cutoff, on the fine mesh with a search for lower electronic states, and on the coarse mesh, in our DFT code (135 atoms): 647 s on 16 vCPUs (AMD EPYC).", "single points in PBEsol, RPBE, optB86b-vdW, in our DFT code (135 atoms): 196 s on 8 vCPUs (AMD EPYC).", "relaxations of a reference crystal or molecule in each functional, in our DFT code, 8 runs (1 to 9 atoms): 5 to 170 s each on 8 vCPUs (AMD EPYC).", "a search for forms and paths with the learned potential PET-MAD-S 1.6, which only proposes structures, 2 runs (136 atoms): 1,491 to 2,849 s each on 8 vCPUs (AMD EPYC, Intel Xeon).", "a stretch of the search for the lowest path, which is many r²SCAN relaxations and elastic bands, in our DFT code, 2 runs (136 atoms): 375 to 397 s each on one H100.", "a search for forms and paths with the learned potential PET-OMat-S 1.0, which only proposes structures (136 atoms): 1,673 s on 8 vCPUs (Intel Xeon).", "r²SCAN single points at the full cutoff, on the fine mesh with a search for lower electronic states, and on the coarse mesh, in our DFT code, 5 runs (136 atoms): 39 to 68 s each on one H100.", "single points in PBEsol, RPBE, optB86b-vdW, in our DFT code (136 atoms): 35 s on one H100."]}